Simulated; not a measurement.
{"film": "amorphous Ga–Zn oxide (Ga:Zn = 1:5)", "defect": "one added O", "method": "Plane-wave PAW DFT in our DFT code, at the one k-point (¼, ¼, ¼) and at the film's own fixed lattice. r²SCAN found the structures, with the middle of a smooth cutoff at 330 eV in the searches and then at 540 eV. HSE06, DD-PBE0 and HISS are single points at those structures, at 510 eV. DD-PBE0 has 1/ε∞ = 0.288 of exact exchange, by the film's calculated ε∞, and HISS is a double range-separated hybrid. An even number of electrons was relaxed without spin, and then tested for a lower magnetic state in r²SCAN, but in the hybrids only at a peroxide's saddles with a narrow gap. \"HSE06, relaxed\" is no single point, but has each structure converged again in HSE06. At each charge DFT relaxed starting structures about the site. Where a first round of those gave a form of the wanted sort, with an even number of electrons, a learned potential proposed more. The lowest form of that sort was taken, which needn't be the lowest in the cell. Where hops were searched, it then settled, step by step, into any lower minimum that it reaches with its charge kept, either over less than 0.2 eV or, if that minimum is no hop away, by a way no higher than its lowest hop. The film wasn't annealed about it. At −2 the added O is an oxide ion like the rest, and is taken to be the one that is left over when all O are matched to the perfect film's sites by the least movement. At 0 two O are bonded, as a peroxide. The first starts lay within about 3.5 Å of the chosen O, and were followed wherever they relaxed to. The charge −1, which has one hole within 4.2 Å of the added O, was searched from their forms. A single hole counts as trapped if two atoms have at least 0.45 of its spin in r²SCAN, by Hirshfeld's moments. r²SCAN tends to spread a hole, and to distort the film too little about it. It may find none where a hybrid would, and the hybrids' single points may bind one too weakly. That, or a missed form, would make the correlation energy U too low. So a hole was also relaxed in HSE06 directly, with the metals pushed back from one O near the defect, and the spin set there. It began from r²SCAN's lowest minimum, or from the form with no hole, and r²SCAN's starts may include its result. In \"HSE06, relaxed\", levels and comparisons between sites take the lower of the two forms, unless that hole went over 4.2 Å away. Where it's over 0.1 eV the lower, those comparisons leave out the other methods' values that involve this charge, as a film's means always do. They leave out those values in every method where HSE06's hole didn't stay at the defect, and r²SCAN's lies over 0.2 eV above one that spread or went elsewhere. A hop moves the defect by over 1.5 Å, or changes which anions are bonded to each other. It keeps its charge all the way, and in r²SCAN has a barrier back of at least 0.15 eV. Ways on which the charge leaves for a band weren't aimed at, and don't count. An oxide ion often moves by pushing on the next, so any O within 3 Å of it may make that move. But where the spare's own place moves no more than 1.5 Å, it's called a rearrangement, and isn't ranked among the ion's hops. A peroxide's paths were searched without spin, so a lower one on which its two holes part would be missed. A hop's barrier is r²SCAN's highest saddle over the start, with no zero-point energy or correction for images. Where it has several, those within 0.1 eV of that one were tested too, and some lower ones, as where its prefactor is large. So was every saddle at which a peroxide's bond is over 1.6 Å long, or shared with a third O, as the hybrids raise those. Its rate adds the waiting time over any of them that lengthens the wait by a quarter or more in some method. An untested one may still be the slowest. A rate is along that one way, and counts no time in any minimum but the start. A hop's end may fall further. A single hop may be undone, so these aren't the activation energies of diffusion. Rates are from harmonic transition-state theory with quantum modes and no thermal expansion, times Skodje and Truhlar's tunnelling factor for a parabolic barrier. A prefactor is one saddle's rate divided by exp(−barrier/kT), so it includes the zero-point energy, which the barrier leaves out. Every method's rate has r²SCAN's prefactor, in which any other mode within 15 cm⁻¹ of zero counts as 15. A hop is a site's lowest of its sort in r²SCAN, even where the defect would sooner ionise. A site has no value where none of that sort was converged, and may have none where its search suggests a lower one, so those that have one needn't be typical. Nor has it one in a method in which the hop is shallow, with a filled level at its start or a counted saddle over the conduction edge or within 0.3 eV of it. Of a site's hops that end with the same sort of bonds among anions, only the lowest counts, and none does where a lower way was left unjoined. Two sites that lead to one form and hop count once. Each quantity is over the sites that have it in all the methods shown, if there are at least four, and a method that lacks over a fifth of its sites isn't shown. Any groups are by the metals about the defect's anion at the start.", "film's_making": "The film is modelled by 7 cubic, periodic and stoichiometric cells of 150 atoms, with no surface and no hydrogen of their own. A learned potential cooled each from a melt, at 30 K/ps from 1,900 to 700 K, at no pressure. Most compositions were cooled more slowly, but those like this one then tend to crystallise. 1 more of this film's cells was dropped for beginning to crystallise. r²SCAN relaxed the cells to zero pressure, though a cube keeps a shear stress of about 1 GPa, and aged them: it put a vacancy (neutral, and +2) or a proton at each O, or a hydride beside each metal atom, relaxed, undid that and relaxed again, and kept any form that was over 0.04 eV lower with no O–O or metal–metal bond. A wider search can still find lower ones. A sputtered or ALD film isn't made so, and its structure may differ.", "known_errors": {"hops": "At 14 sites of seven such defects in two compositions, r²SCAN's search was repeated with about twice the starts and paths. Two, of F and Cl in an O's place, found lower starts and hadn't ended. Of the others' 14 lowest barriers, eight stayed within 0.05 eV, and six fell, by 3 to 23%, so a lower hop is often missed. Converged again in cells four times as large, in r²SCAN at the lower cutoff, 13 barriers moved by 0.06 eV (root mean square; 4% of their mean), and one of them by about 20%. Another, which moves 26 atoms, didn't converge there. At the same structures, 94 r²SCAN barriers, none of them O₂'s, differed in VASP by 0.05 eV (root mean square; 4% of their mean), and the oxide ion's by 9%. Against the RPA at the same structures, 131 barriers of F, Cl, N₂ and the oxide ion differed by 8% in r²SCAN, 4% in HSE06, 5% in DD-PBE0 and 14% in HISS (root mean squares, over their mean of 1.3 eV). But 31 of a peroxide were on average 5% under the RPA's in r²SCAN, and 28% over it in HSE06, 33% in DD-PBE0 and 55% in HISS. These defects' prefactors weren't tested, and nor was the harmonic approximation."}, "lab_check": {"hops": "We know of no measured barrier or rate that is surely this defect's, so these values are unchecked."}, "density_g/cm³": 5.27, "sites": "14 in 7 cells, each an O that was chosen at random, apart from its cell's others", "of_which_are_in_a_lower_form_of_their_cell,_to_which_the_defect_led,_and_needn't_be_typical": 1, "sites_at_which_a_hop_was_found,_by_charge": {"−2": 14, "0": 14}, "the barrier of the lowest hop found at charge −2 (the spare oxide ion moves on), in eV": {"sites": 14, "mean": {"r²SCAN": 0.7, "HSE06": 0.76, "DD-PBE0": 0.79, "HISS": 0.87}, "standard_deviation": {"r²SCAN": 0.21, "HSE06": 0.23, "DD-PBE0": 0.24, "HISS": 0.29}, "least": {"r²SCAN": 0.3, "HSE06": 0.28, "DD-PBE0": 0.28, "HISS": 0.27}, "most": {"r²SCAN": 1.02, "HSE06": 1.09, "DD-PBE0": 1.15, "HISS": 1.4}, "note": "At 2 of them, in some method and with electrons at the conduction edge, the defect may sooner change its charge."}, "log10 of the rate per second of the lowest hop found at charge −2 (the spare oxide ion moves on), at 100 °C": {"sites": 14, "mean": {"r²SCAN": 3.9, "HSE06": 3.2, "DD-PBE0": 2.8, "HISS": 1.6}, "standard_deviation": {"r²SCAN": 2.7, "HSE06": 3.0, "DD-PBE0": 3.0, "HISS": 3.5}}, "log10 of the rate per second of the lowest hop found at charge −2 (the spare oxide ion moves on), at 250 °C": {"sites": 14, "mean": {"r²SCAN": 6.6, "HSE06": 6.1, "DD-PBE0": 5.8, "HISS": 4.9}, "standard_deviation": {"r²SCAN": 2.0, "HSE06": 2.2, "DD-PBE0": 2.2, "HISS": 2.5}}, "log10 of the rate per second of the lowest hop found at charge −2 (the spare oxide ion moves on), at 400 °C": {"sites": 14, "mean": {"r²SCAN": 8.0, "HSE06": 7.7, "DD-PBE0": 7.4, "HISS": 6.8}, "standard_deviation": {"r²SCAN": 1.6, "HSE06": 1.8, "DD-PBE0": 1.8, "HISS": 1.9}}, "the barrier of the lowest hop found at charge 0 (the O–O bond passes to another pair of O), in eV": {"sites": 12, "mean": {"r²SCAN": 1.04, "HSE06": 1.51, "DD-PBE0": 1.6, "HISS": 1.87, "HSE06, relaxed": 1.49}, "standard_deviation": {"r²SCAN": 0.29, "HSE06": 0.31, "DD-PBE0": 0.32, "HISS": 0.36, "HSE06, relaxed": 0.31}, "least": {"r²SCAN": 0.52, "HSE06": 0.93, "DD-PBE0": 1.01, "HISS": 1.23, "HSE06, relaxed": 0.92}, "most": {"r²SCAN": 1.42, "HSE06": 1.96, "DD-PBE0": 2.08, "HISS": 2.37, "HSE06, relaxed": 1.93}, "note": "At 12 of them, in some method and with electrons at the conduction edge, the defect may sooner change its charge."}, "log10 of the rate per second of the lowest hop found at charge 0 (the O–O bond passes to another pair of O), at 100 °C": {"sites": 12, "mean": {"r²SCAN": -0.6, "HSE06": -6.8, "DD-PBE0": -8.1, "HISS": -11.7, "HSE06, relaxed": -6.6}, "standard_deviation": {"r²SCAN": 3.6, "HSE06": 3.8, "DD-PBE0": 3.9, "HISS": 4.3, "HSE06, relaxed": 3.8}}, "log10 of the rate per second of the lowest hop found at charge 0 (the O–O bond passes to another pair of O), at 250 °C": {"sites": 12, "mean": {"r²SCAN": 3.4, "HSE06": -1.1, "DD-PBE0": -2.0, "HISS": -4.6, "HSE06, relaxed": -0.9}, "standard_deviation": {"r²SCAN": 2.5, "HSE06": 2.6, "DD-PBE0": 2.7, "HISS": 3.0, "HSE06, relaxed": 2.6}}, "log10 of the rate per second of the lowest hop found at charge 0 (the O–O bond passes to another pair of O), at 400 °C": {"sites": 12, "mean": {"r²SCAN": 5.6, "HSE06": 2.1, "DD-PBE0": 1.4, "HISS": -0.6, "HSE06, relaxed": 2.2}, "standard_deviation": {"r²SCAN": 1.9, "HSE06": 2.0, "DD-PBE0": 2.1, "HISS": 2.3, "HSE06, relaxed": 2.0}}}